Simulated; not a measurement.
{"material": "Fm-3m Ag(100) on Pnma Sb₂S₃(100)", "family": "metals on semiconductors and insulators", "design": {"substrate": "Sb2S3", "film": "Ag", "fit": 1}, "method": "One abrupt interface between two stoichiometric slabs in vacuum, at 0 K, with the film strained to the substrate. Indices are on the axes of each space group's standard setting. Each crystal was relaxed beforehand in r²SCAN+rVV10 in VASP. The learned potential PET-MAD ranked its faces and endings, and with D3 chose the arrangement, and but for magnetic metals and some other magnets set the film's thinning and inner displacements and each slab's far face, which DFT holds as they are. r²SCAN+rVV10 in our DFT code (PAW, 480 eV, dipole correction) relaxed up to 6 Å on each side of the interface, and the same atoms of each slab alone, for up to three pairs of endings. The values are those of the pair with the highest work of separation less the cost of its two cuts, which is the potential's less what the bare slabs gain in DFT. Band edges are those of the unstrained bulk crystals in HSE06, plus any spin–orbit shift from r²SCAN in VASP, lined up by the atoms' potentials in each slab's middle, and followed to the interface along any field there.", "check_against_measurements": {"summary": "The barriers were compared with published measurements on 249 pairs, whatever face was measured and with a pair's two barriers related by its measured gap, and were 0.45 eV off for electrons and 0.53 for holes (root mean square), with the largest misses on wide gaps. Their differences between two substrates under one metal beat predicting none, though for electrons only narrowly without the gaps of over 5 eV, but those between two metals on one substrate didn't: they were 0.44 eV off against 0.38, though 70% of those measured at 0.2 eV or more had the right sign. The works were compared with those of 62 pairs, mostly from liquid drops on ceramics or glass and then raised by 28% (the median by which the solid metals' calculated surface energies exceed their liquids' measured surface tensions), and were 0.76 J/m² too high on average, most of all on nitrides, SiC and diamond, and their differences were worse than predicting none (1.04 against 0.54 J/m²). The dipole is unchecked. Where two metals' barriers were calculated to differ by 0.65 eV or more, the measured difference was typically a third of that, so a ranking of metals is the calculation's, and may not hold in real contacts. The 25 electron barriers that were calculated at 0.6 eV or less, with 1.5 eV or more for holes, were 0.5 eV too low on average. About a fifth of the library was added after this comparison: most of its magnets, ordered alloys and semimetals, every crystal of over 24 atoms, and those with Pr, Nd or a noble gas. Eleven electron barriers with those metals, seven of them Cr's, were then 0.77 eV off, or 0.43 without Cr on BN, which was 2.2 eV too low. Three more were stopped unfinished.", "properties": {"electron barrier": {"bar": "missed, with an error in a change of substrate of 0.63 eV, against a bar of 0.40 and 1.31 for predicting no change", "least_change_taken_as_resolved": "0.65 eV"}, "hole barrier": {"bar": "missed, with an error in a change of substrate of 0.80 eV, against a bar of 0.40 and 1.71 for predicting no change", "least_change_taken_as_resolved": "0.8 eV"}}, "failed": {"a barrier's change between two metals on one substrate": "an error of 0.44 eV, against a bar of 0.40 and 0.38 for predicting no change", "work of separation": "an error in a change of 1.04 J/m², against a bar of 0.45 and 0.54 for predicting no change"}}, "known_limit": "Against measurements of liquid metals on crystals with a gap, this method's works of separation did worse than predicting no change. They are those of ideal, clean faces, and can be many times the measured ones, above all on diamond, SiC and nitrides.", "warnings": ["Nothing tests how far the two crystals would react in time, or whether this interface could be grown. Other faces, endings or oxygen contents can give very different values."], "substrate": {"formula": "Sb2S3", "space_group": "Pnma", "lattice_lengths_A": [11.443, 3.839, 11.22], "face": "(100)", "cells_in_the_ending": 1, "outer_planes_before_relaxing": "S, SbS at 0.8 Å, SbS at 1.9 Å, SbS at 2.8 Å", "on_the_relaxed_bare_face": "each element's outermost atom lies at a depth of 0.0 Å for S and 0.7 Å for Sb", "hse06_gap_eV": 1.78, "r2scan_rvv10_gap_without_spin_orbit_coupling_eV": 1.47, "spin_orbit_coupling_included": true, "bare_ionisation_energy_eV": 5.78, "bare_electron_affinity_eV": 4.0}, "film": {"formula": "Ag", "space_group": "Fm-3m", "lattice_lengths_A": [4.083, 4.083, 4.083], "face": "(100)", "cells_in_the_ending": 1, "outer_planes_before_relaxing": "Ag, Ag at 2.0 Å", "note": "The lattice lengths are the unstrained crystal's, and the bare levels the strained film's.", "bare_work_function_eV": 4.31}, "fit": "16 cells of Ag(100) on 3 of Sb₂S₃(100), with [01-1] along [001], in 129.2 Å² and 216 atoms; the film is strained by −0.3% and −2.8% in the plane and +2.1% along its normal", "values": {"electron_barrier_eV": 0.31, "hole_barrier_eV": 1.47, "work_of_separation_J_per_m2": 0.67, "shortest_distance_across_A": 2.43, "interface_dipole_eV": 0.0}, "standard_errors": {}, "definitions": {"electron_barrier_eV": "The substrate's conduction edge less the Fermi level.", "hole_barrier_eV": "The Fermi level less the substrate's valence edge.", "work_of_separation_J_per_m2": "The energy to part the interface into two relaxed slabs, with the film still strained.", "shortest_distance_across_A": "The shortest distance between an atom of the substrate and one of the film.", "interface_dipole_eV": "How far joining raises the film's levels against the substrate's, from where a common vacuum level puts them."}, "search": ["the learned potential PET-MAD, with D3's dispersion, relaxed 32 placings, and has a work of separation of 0.77 J/m² for this one", "Sb₂S₃ ends, before relaxing and in one cell of its face, in S, SbS at 0.8 Å, SbS at 1.9 Å, SbS at 2.8 Å"], "other_endings": [], "bonding": "shortest distance across 2.43 Å (Ag–S, the film's atom first); contacts within 1.17 times their covalent radii and 0.7 Å of both atoms' shortest: Ag–S 5.4 per nm² at 2.43–2.81 Å, Ag–Sb 2.3 per nm² at 2.82–2.97 Å", "structure": {"cell_A": [[0.0, 11.22, 0.0], [-11.517, 0.0, 0.0], [0.0, 0.0, 48.0]], "symbols": "S Sb S S Sb Sb S S Sb S S Sb S S Sb Sb S S Sb S S Sb S S Sb Sb S S Sb S S Sb S S Sb Sb S S Sb S S Sb S S Sb Sb S S Sb S S Sb S S Sb Sb S S Sb S S Sb S S Sb Sb S S Sb S S Sb S S Sb Sb S S Sb S S Sb S S Sb Sb S S Sb S S Sb S S Sb Sb S S Sb S S Sb S S Sb Sb S S Sb S S Sb S S Sb Sb S S Sb S Ag Ag Ag Ag Ag Ag Ag Ag Ag Ag Ag Ag Ag Ag Ag Ag Ag Ag Ag Ag Ag Ag Ag Ag Ag Ag Ag Ag Ag Ag Ag Ag Ag Ag Ag Ag Ag Ag Ag Ag Ag Ag Ag Ag Ag Ag Ag Ag Ag Ag Ag Ag Ag Ag Ag Ag Ag Ag Ag Ag Ag Ag Ag Ag Ag Ag Ag Ag Ag Ag Ag Ag Ag Ag Ag Ag Ag Ag Ag Ag Ag Ag Ag Ag Ag Ag Ag Ag Ag Ag Ag Ag Ag Ag Ag Ag", "substrate_atoms": 120, "positions_from_the_learned_potential_A": [[-6.73, 2.08, 6.94], [-4.81, 0.43, 7.63], [-4.81, 4.95, 7.68], [-6.72, 9.77, 8.76], [-6.73, 3.83, 8.87], [-4.8, 7.6, 9.62], [-4.8, 1.31, 9.9], [-6.72, 6.25, 10.65], [-6.73, 10.8, 11.0], [-4.8, 9.02, 11.67], [-6.72, 3.47, 12.67], [-4.8, 5.22, 13.33], [-4.8, 0.68, 13.6], [-6.72, 6.98, 14.45], [-6.72, 1.95, 14.69], [-4.8, 9.27, 15.35], [-4.8, 4.24, 15.59], [-6.72, 10.54, 16.44], [-6.72, 6.0, 16.71], [-4.8, 7.75, 17.36], [-6.72, 2.14, 18.4], [-4.8, 0.39, 19.05], [-4.8, 4.93, 19.32], [-6.72, 9.85, 20.17], [-6.72, 3.66, 20.41], [-4.8, 7.56, 21.07], [-4.8, 1.37, 21.31], [-6.72, 6.29, 22.16], [-6.72, 10.83, 22.43], [-4.8, 9.08, 23.09], [-6.7, 3.43, 24.16], [-4.79, 5.26, 24.68], [-4.79, 0.71, 25.2], [-6.74, 6.95, 25.75], [-6.72, 2.04, 26.23], [-4.8, 9.53, 26.66], [-4.79, 4.26, 27.03], [-6.73, 10.55, 28.01], [-6.73, 5.92, 28.04], [-4.8, 7.64, 28.5], [-2.89, 2.08, 6.94], [-0.97, 0.43, 7.63], [-0.97, 4.95, 7.68], [-2.88, 9.77, 8.76], [-2.89, 3.83, 8.87], [-0.96, 7.6, 9.62], [-0.96, 1.31, 9.9], [-2.88, 6.25, 10.65], [-2.89, 10.8, 11.0], [-0.97, 9.02, 11.67], [-2.88, 3.47, 12.67], [-0.96, 5.22, 13.33], [-0.96, 0.68, 13.6], [-2.88, 6.98, 14.45], [-2.88, 1.95, 14.69], [-0.96, 9.27, 15.35], [-0.96, 4.24, 15.59], [-2.88, 10.54, 16.44], [-2.88, 6.0, 16.71], [-0.96, 7.75, 17.36], [-2.88, 2.14, 18.4], [-0.96, 0.39, 19.05], [-0.96, 4.93, 19.32], [-2.88, 9.85, 20.17], [-2.88, 3.66, 20.41], [-0.96, 7.56, 21.07], [-0.96, 1.37, 21.31], [-2.88, 6.29, 22.16], [-2.88, 10.83, 22.43], [-0.96, 9.08, 23.09], [-2.9, 3.42, 24.15], [-0.95, 5.26, 24.63], [-0.97, 0.72, 25.16], [-2.85, 6.94, 25.76], [-2.86, 2.05, 26.23], [-0.96, 9.48, 26.68], [-0.95, 4.23, 26.97], [-2.86, 10.55, 28.0], [-2.87, 5.9, 28.03], [-0.91, 7.71, 28.57], [-10.57, 2.08, 6.94], [-8.65, 0.43, 7.63], [-8.65, 4.95, 7.68], [-10.56, 9.77, 8.76], [-10.56, 3.83, 8.87], [-8.64, 7.6, 9.62], [-8.64, 1.31, 9.9], [-10.56, 6.25, 10.65], [-10.57, 10.8, 11.0], [-8.64, 9.02, 11.67], [-10.56, 3.47, 12.67], [-8.64, 5.22, 13.33], [-8.64, 0.68, 13.6], [-10.56, 6.98, 14.45], [-10.56, 1.95, 14.69], [-8.64, 9.27, 15.35], [-8.64, 4.24, 15.59], [-10.56, 10.54, 16.44], [-10.56, 6.0, 16.71], [-8.64, 7.75, 17.36], [-10.56, 2.14, 18.4], [-8.64, 0.39, 19.05], [-8.64, 4.93, 19.32], [-10.56, 9.85, 20.17], [-10.56, 3.66, 20.41], [-8.64, 7.56, 21.07], [-8.64, 1.37, 21.31], [-10.56, 6.29, 22.16], [-10.56, 10.83, 22.43], [-8.64, 9.08, 23.09], [-10.55, 3.42, 24.11], [-8.63, 5.27, 24.65], [-8.62, 0.72, 25.16], [-10.57, 6.92, 25.75], [-10.56, 2.06, 26.19], [-8.63, 9.5, 26.67], [-8.64, 4.23, 26.97], [-10.56, 10.6, 27.96], [-10.56, 5.85, 28.0], [-8.69, 7.7, 28.54], [-9.22, 9.44, 41.06], [-10.66, 8.04, 39.0], [-9.21, 9.45, 36.91], [-10.66, 8.05, 34.83], [-9.24, 9.47, 32.74], [-10.65, 8.05, 30.71], [-9.22, 1.03, 41.06], [-10.66, 10.84, 39.0], [-9.21, 1.03, 36.91], [-10.65, 10.86, 34.82], [-9.21, 1.02, 32.66], [-10.65, 10.86, 30.56], [-9.22, 3.83, 41.06], [-10.66, 2.43, 39.0], [-9.21, 3.84, 36.91], [-10.65, 2.42, 34.8], [-9.21, 3.81, 32.73], [-10.65, 2.43, 30.57], [-9.22, 6.64, 41.06], [-10.66, 5.23, 39.0], [-9.21, 6.64, 36.91], [-10.65, 5.22, 34.84], [-9.23, 6.63, 32.77], [-10.66, 5.19, 30.73], [-6.34, 9.44, 41.06], [-7.78, 8.04, 39.0], [-6.33, 9.45, 36.91], [-7.79, 8.05, 34.84], [-6.35, 9.49, 32.79], [-7.74, 8.07, 30.82], [-6.34, 1.03, 41.06], [-7.78, 10.84, 39.0], [-6.33, 1.03, 36.91], [-7.78, 10.86, 34.83], [-6.33, 1.04, 32.69], [-7.75, 10.87, 30.59], [-6.34, 3.83, 41.06], [-7.78, 2.43, 39.0], [-6.33, 3.84, 36.91], [-7.78, 2.42, 34.81], [-6.34, 3.82, 32.75], [-7.77, 2.44, 30.6], [-6.34, 6.64, 41.06], [-7.78, 5.23, 39.0], [-6.33, 6.64, 36.91], [-7.78, 5.23, 34.84], [-6.35, 6.64, 32.82], [-7.76, 5.21, 30.71], [-3.46, 9.44, 41.06], [-4.9, 8.04, 39.0], [-3.45, 9.45, 36.91], [-4.89, 8.05, 34.85], [-3.44, 9.49, 32.78], [-4.9, 8.09, 30.89], [-3.46, 1.03, 41.06], [-4.9, 10.84, 39.0], [-3.45, 1.03, 36.91], [-4.89, 10.87, 34.83], [-3.44, 1.04, 32.69], [-4.9, 10.89, 30.65], [-3.46, 3.83, 41.06], [-4.9, 2.43, 39.0], [-3.45, 3.84, 36.91], [-4.89, 2.43, 34.82], [-3.46, 3.82, 32.75], [-4.89, 2.46, 30.6], [-3.46, 6.64, 41.06], [-4.9, 5.23, 39.0], [-3.45, 6.64, 36.91], [-4.89, 5.23, 34.84], [-3.44, 6.64, 32.81], [-4.91, 5.23, 30.75], [-0.58, 9.44, 41.06], [-2.02, 8.04, 39.0], [-0.58, 9.45, 36.91], [-2.0, 8.05, 34.84], [-0.57, 9.47, 32.73], [-2.06, 8.06, 30.8], [-0.58, 1.03, 41.06], [-2.02, 10.84, 39.0], [-0.58, 1.03, 36.91], [-2.0, 10.86, 34.82], [-0.57, 1.01, 32.65], [-2.04, 10.87, 30.58], [-0.58, 3.83, 41.06], [-2.02, 2.43, 39.0], [-0.58, 3.84, 36.91], [-2.01, 2.42, 34.81], [-0.58, 3.81, 32.73], [-2.01, 2.44, 30.59], [-0.58, 6.64, 41.06], [-2.02, 5.23, 39.0], [-0.58, 6.64, 36.91], [-2.01, 5.23, 34.84], [-0.57, 6.63, 32.77], [-2.05, 5.2, 30.72]], "relaxed_positions_A": [[-6.73, 2.08, 6.94], [-4.81, 0.43, 7.63], [-4.81, 4.95, 7.68], [-6.72, 9.77, 8.76], [-6.73, 3.83, 8.87], [-4.8, 7.6, 9.62], [-4.8, 1.31, 9.9], [-6.72, 6.25, 10.65], [-6.73, 10.8, 11.0], [-4.8, 9.02, 11.67], [-6.72, 3.47, 12.67], [-4.8, 5.22, 13.33], [-4.8, 0.68, 13.6], [-6.72, 6.98, 14.45], [-6.72, 1.95, 14.69], [-4.8, 9.27, 15.35], [-4.8, 4.24, 15.59], [-6.72, 10.54, 16.44], [-6.72, 6.0, 16.71], [-4.8, 7.75, 17.36], [-6.72, 2.14, 18.4], [-4.8, 0.39, 19.05], [-4.8, 4.93, 19.32], [-6.72, 9.85, 20.17], [-6.72, 3.66, 20.41], [-4.8, 7.56, 21.07], [-4.8, 1.37, 21.31], [-6.72, 6.29, 22.16], [-6.72, 10.83, 22.43], [-4.8, 9.08, 23.09], [-6.7, 3.42, 24.12], [-4.79, 5.29, 24.71], [-4.8, 0.66, 25.14], [-6.73, 6.93, 25.71], [-6.72, 2.01, 26.16], [-4.8, 9.46, 26.73], [-4.79, 4.22, 27.03], [-6.74, 10.55, 28.05], [-6.73, 5.88, 28.07], [-4.79, 7.63, 28.56], [-2.89, 2.08, 6.94], [-0.97, 0.43, 7.63], [-0.97, 4.95, 7.68], [-2.88, 9.77, 8.76], [-2.89, 3.83, 8.87], [-0.96, 7.6, 9.62], [-0.96, 1.31, 9.9], [-2.88, 6.25, 10.65], [-2.89, 10.8, 11.0], [-0.97, 9.02, 11.67], [-2.88, 3.47, 12.67], [-0.96, 5.22, 13.33], [-0.96, 0.68, 13.6], [-2.88, 6.98, 14.45], [-2.88, 1.95, 14.69], [-0.96, 9.27, 15.35], [-0.96, 4.24, 15.59], [-2.88, 10.54, 16.44], [-2.88, 6.0, 16.71], [-0.96, 7.75, 17.36], [-2.88, 2.14, 18.4], [-0.96, 0.39, 19.05], [-0.96, 4.93, 19.32], [-2.88, 9.85, 20.17], [-2.88, 3.66, 20.41], [-0.96, 7.56, 21.07], [-0.96, 1.37, 21.31], [-2.88, 6.29, 22.16], [-2.88, 10.83, 22.43], [-0.96, 9.08, 23.09], [-2.89, 3.42, 24.12], [-0.96, 5.27, 24.68], [-0.96, 0.66, 25.11], [-2.86, 6.94, 25.72], [-2.87, 2.0, 26.16], [-0.96, 9.42, 26.74], [-0.96, 4.19, 26.99], [-2.86, 10.55, 28.03], [-2.87, 5.87, 28.06], [-0.92, 7.68, 28.62], [-10.57, 2.08, 6.94], [-8.65, 0.43, 7.63], [-8.65, 4.95, 7.68], [-10.56, 9.77, 8.76], [-10.56, 3.83, 8.87], [-8.64, 7.6, 9.62], [-8.64, 1.31, 9.9], [-10.56, 6.25, 10.65], [-10.57, 10.8, 11.0], [-8.64, 9.02, 11.67], [-10.56, 3.47, 12.67], [-8.64, 5.22, 13.33], [-8.64, 0.68, 13.6], [-10.56, 6.98, 14.45], [-10.56, 1.95, 14.69], [-8.64, 9.27, 15.35], [-8.64, 4.24, 15.59], [-10.56, 10.54, 16.44], [-10.56, 6.0, 16.71], [-8.64, 7.75, 17.36], [-10.56, 2.14, 18.4], [-8.64, 0.39, 19.05], [-8.64, 4.93, 19.32], [-10.56, 9.85, 20.17], [-10.56, 3.66, 20.41], [-8.64, 7.56, 21.07], [-8.64, 1.37, 21.31], [-10.56, 6.29, 22.16], [-10.56, 10.83, 22.43], [-8.64, 9.08, 23.09], [-10.55, 3.41, 24.09], [-8.63, 5.28, 24.69], [-8.63, 0.67, 25.11], [-10.56, 6.92, 25.72], [-10.56, 2.01, 26.13], [-8.63, 9.44, 26.73], [-8.64, 4.2, 26.99], [-10.56, 10.58, 28.0], [-10.56, 5.82, 28.04], [-8.68, 7.66, 28.6], [-9.22, 9.44, 41.08], [-10.66, 8.04, 39.02], [-9.21, 9.45, 36.93], [-10.66, 8.06, 34.86], [-9.23, 9.48, 32.77], [-10.65, 8.05, 30.77], [-9.22, 1.03, 41.08], [-10.66, 10.84, 39.02], [-9.21, 1.03, 36.93], [-10.66, 10.86, 34.85], [-9.21, 1.02, 32.7], [-10.65, 10.87, 30.59], [-9.22, 3.83, 41.08], [-10.66, 2.43, 39.02], [-9.21, 3.84, 36.93], [-10.65, 2.41, 34.84], [-9.21, 3.81, 32.79], [-10.65, 2.43, 30.64], [-9.22, 6.64, 41.08], [-10.66, 5.23, 39.02], [-9.21, 6.64, 36.93], [-10.66, 5.22, 34.87], [-9.23, 6.63, 32.82], [-10.65, 5.18, 30.79], [-6.34, 9.44, 41.08], [-7.78, 8.04, 39.02], [-6.34, 9.45, 36.93], [-7.79, 8.06, 34.88], [-6.35, 9.49, 32.83], [-7.74, 8.06, 30.88], [-6.34, 1.03, 41.08], [-7.78, 10.84, 39.02], [-6.34, 1.03, 36.93], [-7.79, 10.87, 34.86], [-6.34, 1.05, 32.74], [-7.74, 10.88, 30.63], [-6.34, 3.83, 41.08], [-7.78, 2.43, 39.02], [-6.34, 3.84, 36.93], [-7.78, 2.42, 34.85], [-6.33, 3.82, 32.79], [-7.78, 2.44, 30.64], [-6.34, 6.64, 41.08], [-7.78, 5.23, 39.02], [-6.34, 6.64, 36.93], [-7.78, 5.23, 34.87], [-6.35, 6.63, 32.86], [-7.76, 5.2, 30.77], [-3.46, 9.44, 41.08], [-4.9, 8.04, 39.02], [-3.46, 9.45, 36.93], [-4.89, 8.06, 34.88], [-3.44, 9.49, 32.82], [-4.9, 8.08, 30.94], [-3.46, 1.03, 41.08], [-4.9, 10.84, 39.02], [-3.46, 1.03, 36.93], [-4.89, 10.87, 34.86], [-3.45, 1.05, 32.73], [-4.9, 10.89, 30.7], [-3.46, 3.83, 41.08], [-4.9, 2.43, 39.02], [-3.46, 3.84, 36.93], [-4.89, 2.43, 34.85], [-3.46, 3.82, 32.79], [-4.89, 2.46, 30.65], [-3.46, 6.64, 41.08], [-4.9, 5.23, 39.02], [-3.46, 6.64, 36.93], [-4.9, 5.23, 34.87], [-3.44, 6.63, 32.86], [-4.9, 5.22, 30.77], [-0.58, 9.44, 41.08], [-2.02, 8.04, 39.02], [-0.58, 9.45, 36.93], [-2.0, 8.06, 34.87], [-0.56, 9.48, 32.76], [-2.06, 8.06, 30.86], [-0.58, 1.03, 41.08], [-2.02, 10.84, 39.02], [-0.58, 1.03, 36.93], [-2.0, 10.87, 34.86], [-0.57, 1.02, 32.69], [-2.05, 10.88, 30.61], [-0.58, 3.83, 41.08], [-2.02, 2.43, 39.02], [-0.58, 3.84, 36.93], [-2.01, 2.42, 34.85], [-0.58, 3.8, 32.79], [-2.01, 2.44, 30.64], [-0.58, 6.64, 41.08], [-2.02, 5.23, 39.02], [-0.58, 6.64, 36.93], [-2.01, 5.23, 34.87], [-0.57, 6.63, 32.82], [-2.03, 5.2, 30.77]], "largest_force_eV_per_A": 0.023}, "run_times": ["structure search with the learned potential PET-MAD and D3 (216 atoms): 606 s on 16 vCPUs (AMD EPYC).", "r²SCAN+rVV10 potentials and edges of a bulk crystal in our DFT code (20 atoms): 6 s on 16 vCPUs (AMD EPYC).", "HSE06 band edges of a bulk crystal in our DFT code (20 atoms): 18 s on 16 vCPUs (AMD EPYC).", "r²SCAN+rVV10 relaxation of a slab in our DFT code, 3 runs (96 to 216 atoms): 48 to 831 s each on 16 vCPUs (AMD EPYC, Intel Xeon).", "r²SCAN+rVV10 single point of a slab in our DFT code (216 atoms): 589 s on 60 vCPUs (AMD EPYC).", "r²SCAN+rVV10 single point of a slab in our DFT code, 2 runs (96 to 120 atoms): 116 to 258 s each on 16 vCPUs (AMD EPYC)."]}